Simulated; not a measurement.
{"formula": "La2RuRh3Ge4", "space_group": "P-4m2", "property": "orbital make-up of the electronic states", "method": {"name": "r²SCAN, with Löwdin's projections of the states", "program": "our DFT code", "known_error": "In our tests on 61 crystals, our DFT code and VASP agreed within 0.05 eV on a centre and 1 point on a share nine times in ten, but another choice of orbitals often changes a share by 10 to 60% of itself, and typically moves a centre by 0.1 eV, or by 0.3 for an early metal's d and 0.7 for a metal's p."}, "notes": ["Our DFT code projects the states on free atoms' orbitals, made orthogonal by Löwdin's method, and our own script averages over energy, so counts and shares are approximate.", "A shell's centre is the mean energy of the middle 80% of its filled states, over all its element's atoms, and its marks are the means around their 10% and 90% points. Its count includes its share of the bonds, so a formally empty shell has one too.", "Energies are from the Fermi level, and states are counted down to −12 eV, or −17 for La 5d, Ge 4s and Ge 4p. A shell may have gaps between its marks, so its centre is a mean and needn't be a level. Weight in a distant band can pull a mark far out, and the centre too.", "Densities of states are of both spins, and are converged to about 5%, except beside narrow peaks and in dips. Those at the Fermi level are averaged over about 0.1 eV, so beside a steep edge they take in its tail.", "The rest of the states lies in shells that aren't named, such as most elements' outer s, or in no orbital, as between the atoms. Most metals' empty p shells aren't projected on, so their neighbours' counts and shares take in part of that weight.", "The d shell of La is wide enough to take in part of the neighbours' states, so its weight in the filled states and at the Fermi level can be too high.", "The f shell of La is empty in the free atom, so its count is mixed in from other states, and its weight in the filled states and at the Fermi level depends much on the projection."], "structure": {"cell": {"a": 4.222, "c": 10.489}, "sites": [["La", "2g", 0, 0.5, 0.247], ["Ru", "1a", 0, 0, 0], ["Rh", "1b", 0.5, 0.5, 0], ["Rh", "1c", 0.5, 0.5, 0.5], ["Rh", "1d", 0, 0, 0.5], ["Ge", "2g", 0, 0.5, 0.622], ["Ge", "2g", 0, 0.5, 0.8827]], "relaxed_in": "r²SCAN", "starting_structure": "a guess, made by putting other elements into another crystal's structure, and relaxing or resizing it with learned potentials"}, "values": {"filled_shells": {"La 5d": {"electrons_per_atom": 2.1, "centre_eV": -2.78, "lower_mark_eV": -8.0, "upper_mark_eV": -0.3}, "La 4f": {"electrons_per_atom": 0.2, "centre_eV": -2.09, "lower_mark_eV": -5.3, "upper_mark_eV": -0.2}, "Ru 4d": {"electrons_per_atom": 7.4, "centre_eV": -2.41, "lower_mark_eV": -4.8, "upper_mark_eV": -0.9}, "Rh 4d": {"electrons_per_atom": 8.3, "centre_eV": -3.04, "lower_mark_eV": -4.9, "upper_mark_eV": -1.5}, "Ge 4s": {"electrons_per_atom": 1.3, "centre_eV": -9.36, "lower_mark_eV": -10.4, "upper_mark_eV": -5.1}, "Ge 4p": {"electrons_per_atom": 2.7, "centre_eV": -3.56, "lower_mark_eV": -5.6, "upper_mark_eV": -1.1}}, "states_at_the_fermi_level_per_eV_per_atom": 0.38, "mean_states_per_eV_per_atom_in_ranges_from_the_fermi_level": {"−1.5 to 0 eV": 0.55, "−0.3 to 0 eV": 0.51, "0 to 0.3 eV": 0.48, "0 to 1.5 eV": 0.59}, "shares_at_the_fermi_level_percent": {"La 5d": 28, "Rh 4d": 26, "Ge 4p": 20, "Ru 4d": 12, "La 4f": 3, "Ge 4s": 2, "the rest": 7}, "states_at_the_fermi_level_per_eV_per_atom_of_its_element": {"La 5d": 0.53, "La 4f": 0.066, "Ru 4d": 0.46, "Rh 4d": 0.33, "Ge 4s": 0.023, "Ge 4p": 0.19}}, "ground_state": {"method": "r²SCAN", "program": "our DFT code", "energy_above_hull_meV_per_atom": 0, "magnetic_order": "none"}, "notes_on_the_results": {"notes": ["Within 1.5 eV of the Fermi level the density of states, per eV and atom and averaged over about 0.1 eV, is highest (0.82) at −1.40 eV. Within 1.5 eV of the Fermi level it is lowest (0.33) at −0.45 eV."]}, "run_times": {"this_property": ["Our DFT code, r²SCAN single point with density of states (10 atoms, 324 k-points, 1,792-point k-mesh for the density of states): 41 s on 16 vCPUs (AMD EPYC)."]}}